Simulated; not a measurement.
{"title": "Ordered monolayers of R–COOH (R = pentafluorophenyl) on bare GaN(10-10)", "method": "Plane-wave PAW DFT in VASP 6.6.1, at 0 K with no vibrations. rev-vdW-DF2 relaxed the structures, and r²SCAN+rVV10, optB88-vdW and BEEF-vdW are single points on those. The three vdW-DFs use VASP's recommended PAW datasets at 500 eV, and r²SCAN+rVV10 harder ones at 600 eV. The single points have real-space projectors, a dipole correction and on a metal a finer mesh of k-points than the relaxations. Smearing is Gaussian, of 0.15 eV on a metal and otherwise 0.03, and energies are extrapolated to none. At each density, rigid molecules with extended chains were packed from random starts, the learned potential PET-MAD-S with D3 relaxed and varied the best of those, and DFT relaxed the lowest few. The free molecule is the lowest of up to four conformers, with its chain extended. A second search on the potential began from the lowest arrangements of the heads and their protons that it had found with ethyl tails.", "known_errors": "This kind of calculation missed our marks against measured monolayers, each of which was compared at its measured density, or else at the one with the lowest energy per molecule. For 33 layers the change of work function was off by 0.5 to 0.6 eV (69 to 87%, by the functional), mostly too negative, which is about as poor as guessing one value. Only 8 of those were measured from a clean face, and there rev-vdW-DF2 was off by 0.4 eV (56%). The tilts of 22 were off by 23° (109%), mostly too large. The thicknesses of 13 were off by 18%, and the densities of 18 by 19%, both mostly too small. The energies are unchecked. A second, harder search of 55 random layers found a packing over 0.1 eV lower for 3 of them, by up to 0.3 eV (16%). It moved their changes of work function, which depend strongly on the packing, by about 0.14 eV (12%) on average, and by up to 1.6 eV. Finer k-points moved 16 layers' energies by at most 0.02 eV (0.3% on average). The layer is a perfect crystal with at most three molecules in its cell, on a flat face. So small a cell can space the heads unevenly, which overstates a layer's crowding. A real layer has disordered chains, domains and pinholes, and may rebuild the face, as thiolates do on Cu, Ag and Au by binding adatoms. The search started from the stated form of the head, with acidic protons free to move, so another form may be lower. No barrier to forming the layer, or to its falling apart, was calculated. The energies leave out the entropy that a gas loses on binding, and any solvent, so they don't by themselves say which density forms. ", "face": {"name": "bare GaN(10-10)", "made": "The slab was cut from the bulk crystal, with 4 bilayers and a bare, relaxed back. The lowest 2 are held. It keeps the lattice constants of r²SCAN+rVV10, and was relaxed again in each layer's own cell."}, "molecule": {"formula": "C₇HF₅O₂", "smiles": "OC(=O)c1c(F)c(F)c(F)c(F)c1F", "R": "pentafluorophenyl"}, "equation": "R–COOH → RCOO* + H*", "notation": "* marks what is on the face, and a negative energy is downhill from the clean face and the gas. The H* is on one of the face's anions. A tilt is from the face's normal, and the thickness runs from the clean face's highest atom to each molecule's highest, both other than H, and is averaged over the cell's molecules. The change of work function is that of the vacuum level over the face, against that under the slab. It leaves out band bending.", "layers": [{"molecules_per_nm²": 4.06, "area_per_molecule_Å²": 24.7, "molecules_in_the_cell": 2, "k_points": "2×3", "energy_of_the_equation_per_molecule_eV": {"rev-vdW-DF2": -3.56, "r²SCAN+rVV10": -3.91, "optB88-vdW": -3.9, "BEEF-vdW": -3.37}, "energy_per_area_in_rev-vdW-DF2_eV_per_nm²": -14.4, "change_of_work_function_eV": {"rev-vdW-DF2": 0.41, "r²SCAN+rVV10": 0.44, "optB88-vdW": 0.44, "BEEF-vdW": 0.57}, "tilt_of_each_tail_degrees": [29, 16], "thickness_Å": 7.7, "each_molecule's_bonds_to_the_face_Å": ["O–Ga 1.91", "O–Ga 1.95, O–Ga 2.02"], "packings_relaxed_with_the_potential": 464, "DFT's_other_packings_above_it_eV_per_molecule": [0.1, 0.2]}, {"molecules_per_nm²": 3.04, "area_per_molecule_Å²": 32.9, "molecules_in_the_cell": 1, "k_points": "3×3", "energy_of_the_equation_per_molecule_eV": {"rev-vdW-DF2": -3.78, "r²SCAN+rVV10": -4.19, "optB88-vdW": -4.09, "BEEF-vdW": -3.57}, "energy_per_area_in_rev-vdW-DF2_eV_per_nm²": -11.5, "change_of_work_function_eV": {"rev-vdW-DF2": -0.37, "r²SCAN+rVV10": -0.36, "optB88-vdW": -0.36, "BEEF-vdW": -0.25}, "tilt_of_each_tail_degrees": [39], "thickness_Å": 6.6, "each_molecule's_bonds_to_the_face_Å": ["O–Ga 1.96, O–Ga 2.07"], "packings_relaxed_with_the_potential": 196, "DFT's_other_packings_above_it_eV_per_molecule": [0.0, 0.02]}, {"molecules_per_nm²": 2.43, "area_per_molecule_Å²": 41.1, "molecules_in_the_cell": 2, "k_points": "1×3", "energy_of_the_equation_per_molecule_eV": {"rev-vdW-DF2": -3.74, "r²SCAN+rVV10": -4.17, "optB88-vdW": -4.07, "BEEF-vdW": -3.46}, "energy_per_area_in_rev-vdW-DF2_eV_per_nm²": -9.1, "change_of_work_function_eV": {"rev-vdW-DF2": -0.48, "r²SCAN+rVV10": -0.45, "optB88-vdW": -0.47, "BEEF-vdW": -0.4}, "tilt_of_each_tail_degrees": [63, 58], "thickness_Å": 5.1, "each_molecule's_bonds_to_the_face_Å": ["O–Ga 1.94, O–Ga 2.12", "O–Ga 1.99, O–Ga 2.00"], "packings_relaxed_with_the_potential": 425, "DFT's_other_packings_above_it_eV_per_molecule": [0.02, 0.05, 0.05]}], "between_the_densities": {"molecules_per_nm²_with_the_lowest_energy_per_molecule": {"rev-vdW-DF2": 3.04, "r²SCAN+rVV10": 3.04, "optB88-vdW": 3.04, "BEEF-vdW": 3.04}, "one_density_is_within_0.05_eV_of_the_lowest_in_every_method": true, "energy_of_each_added_molecule_eV": {"from 2.43 to 3.04 per nm²": {"rev-vdW-DF2": -3.9, "r²SCAN+rVV10": -4.2, "optB88-vdW": -4.2, "BEEF-vdW": -4.0}, "from 3.04 to 4.06 per nm²": {"rev-vdW-DF2": -2.9, "r²SCAN+rVV10": -3.1, "optB88-vdW": -3.3, "BEEF-vdW": -2.8}}, "note": "An added molecule's energy is a small difference between two layers, which magnifies their errors several times."}, "structure_of_one_layer": {"molecules_per_nm²": 4.06, "cell_Å": [[-8.053, 1.516, 0.0], [-0.323, -6.063, 0.0], [0.0, 0.0, 36.0]], "atoms_Å": ["Ga -1.47 -0.62 1.25 held", "N -2.65 -5.10 1.00 held", "Ga -1.55 -3.80 1.80 held", "N -2.48 -2.09 1.88 held", "Ga -0.33 -6.04 3.78 held", "N -1.26 -4.34 3.73 held", "Ga -8.21 -1.52 4.62 held", "N -1.09 -1.32 4.65 held", "Ga -6.98 -3.78 6.51", "N -7.92 -2.07 6.51", "Ga -1.57 -3.78 7.44", "N -2.48 -2.07 7.43", "Ga -8.07 1.53 9.29", "N -1.27 -4.36 9.33", "Ga -0.17 -3.03 10.19", "N -3.88 -2.82 10.21", "Ga -7.06 -3.65 1.25 held", "N -7.91 -2.07 1.00 held", "Ga -6.81 -0.77 1.80 held", "N -7.74 0.94 1.88 held", "Ga -5.59 -3.01 3.78 held", "N -6.52 -1.31 3.73 held", "Ga -5.42 -0.00 4.62 held", "N -6.68 -4.35 4.65 held", "Ga -4.19 -2.27 6.52", "N -5.13 -0.56 6.49", "Ga -6.82 -0.76 7.43", "N -7.75 0.96 7.45", "Ga -5.53 -3.00 9.32", "N -6.51 -1.31 9.31", "Ga -5.38 0.01 10.14", "N -1.08 -1.33 10.17", "Ga -4.27 -2.13 1.25 held", "N -5.12 -0.56 1.00 held", "Ga -4.02 0.75 1.80 held", "N -5.27 -3.61 1.88 held", "Ga -2.80 -1.50 3.78 held", "N -3.73 0.21 3.73 held", "Ga -2.95 -4.55 4.62 held", "N -3.88 -2.83 4.65 held", "Ga -1.40 -0.75 6.51", "N -2.64 -5.10 6.49", "Ga -4.35 -5.30 7.39", "N -5.30 -3.58 7.43", "Ga -2.84 -1.55 9.30", "N -3.71 0.19 9.22", "Ga -3.04 -4.47 10.14", "N -6.66 -4.37 10.16", "O -9.20 -0.77 13.00", "C -8.36 -1.67 13.01", "O -7.77 -2.17 11.93", "C -7.93 -2.32 14.29", "C -8.11 -1.67 15.52", "F -8.65 -0.43 15.58", "C -7.76 -2.24 16.74", "F -7.96 -1.56 17.89", "C -7.23 -3.52 16.77", "F -6.88 -4.09 17.93", "C -7.03 -4.21 15.57", "F -6.45 -5.43 15.59", "C -7.39 -3.62 14.36", "F -7.19 -4.38 13.26", "O -2.73 0.70 11.95", "C -3.71 0.09 12.51", "O -4.84 -0.20 12.00", "C -3.53 -0.33 13.93", "C -2.86 0.50 14.85", "F -2.37 1.69 14.45", "C -2.73 0.16 16.19", "F -2.10 0.98 17.05", "C -3.26 -1.05 16.65", "F -3.12 -1.40 17.93", "C -3.91 -1.89 15.76", "F -4.40 -3.07 16.21", "C -4.05 -1.54 14.42", "F -4.68 -2.40 13.60", "H -1.25 -1.10 11.16", "H -6.81 -4.05 11.14"]}, "run_times": ["rev-vdW-DF2 relaxation of a molecule in VASP, with the learned potential PET-MAD-S choosing the steps, 2 runs (15 atoms): 304 to 451 s each on 32 vCPUs (AMD EPYC).", "single points of a molecule in VASP, in rev-vdW-DF2, optB88-vdW, BEEF-vdW (15 atoms): 378 s on 32 vCPUs (AMD EPYC).", "single points of a molecule in VASP, in r²SCAN+rVV10 (15 atoms): 400 s on 32 vCPUs (AMD EPYC).", "search over packings with the learned potential PET-MAD-S and D3, 12 runs (70 to 110 atoms): 445 to 1,302 s each on 32 vCPUs (AMD EPYC, Intel Xeon).", "rev-vdW-DF2 relaxation in VASP, with the learned potential PET-MAD-S choosing the steps, 10 runs (78 to 110 atoms): 426 to 1,328 s each on 32 vCPUs (AMD EPYC).", "rev-vdW-DF2 relaxation in VASP, with the learned potential PET-MAD-S choosing the steps, 9 runs (32 to 48 atoms): 377 to 735 s each on 16 vCPUs (AMD EPYC, Intel Xeon).", "single points in VASP, in rev-vdW-DF2, optB88-vdW, BEEF-vdW, 3 runs (78 to 110 atoms): 938 to 2,049 s each on 32 vCPUs (AMD EPYC, Intel Xeon).", "single points in VASP, in r²SCAN+rVV10, 6 runs (32 to 110 atoms): 1,098 to 5,159 s each on 32 vCPUs (AMD EPYC, Intel Xeon).", "single points in VASP, in rev-vdW-DF2, with spin, 2 runs (78 to 110 atoms): 1,096 to 1,256 s each on 32 vCPUs (AMD EPYC).", "single points in VASP, in rev-vdW-DF2, optB88-vdW, BEEF-vdW, 3 runs (32 to 48 atoms): 539 to 1,157 s each on 16 vCPUs (AMD EPYC, Intel Xeon).", "search over packings with the learned potential PET-MAD-S and D3, 6 runs (43 to 47 atoms): 148 to 412 s each on 16 vCPUs (AMD EPYC, Intel Xeon).", "single points in VASP, in rev-vdW-DF2, with spin (47 atoms): 701 s on 16 vCPUs (AMD EPYC)."]}